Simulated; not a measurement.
{"property": "segregation of a dopant, solute or vacancy to a planar fault", "host": "Ag", "host_structure": "fcc", "fault": "top of the slip by 1/6[1 1 -2] on (1 1 1)", "guest": "Mn on a site of Ag", "series": ["Guests on sites of Ag at the top of the slip by 1/6[1 1 -2] on (1 1 1) in fcc Ag"], "definition": "A segregation energy is that of the cell with the guest at a site, less that with it at the reference, 10.7 Å from the fault's middle. A negative one means that the fault binds the guest. The crystal has slipped by 0.52 of the vector, where its energy is highest, so a negative one lowers the barrier to slip.", "method": "r²SCAN, with plane waves and PAW, in a fixed periodic cell of 108 sites, in which the faults lie 21 Å apart and the guest 10.1 Å from its images. The learned potential PET-MAD, which knows no charge, relaxed 15 starts, with the guest or its neighbours pushed off each site. r²SCAN relaxed every atom, from each ideal site, keeping each start's symmetry, with each atomic plane's centre held sideways. The plane waves faded out smoothly about a cutoff of 480 eV, with Gaussian smearing of 0.2 eV, and energies are taken to zero width. It was relaxed on 4×4×1 k-points, and its energy is on 6×6×2. The DFT code's search for lower electronic states ran on each final structure, on the coarser mesh, and included magnetic ones. PBEsol and RPBE repeated the main sites as single points on r²SCAN's structures, at 360 and 360 eV. The structures were scaled by 0.988 for PBEsol and 1.026 for RPBE, which brings the pure host to that functional's own volume. There is no spin–orbit coupling, and no vibration or temperature. Neighbours are listed out to 3.54 Å, or to 1.22 times the nearest one's distance if that is more.", "known_errors": "These segregation energies haven't been checked against measurements. Wider or longer cells, or denser k-meshes, moved the energies of ten substitutional solutes in nonmagnetic elemental metals by 0.005 eV (5%) on average, and at most by 0.02. Larger cells weren't tried in compounds. A search with three times the starts and no symmetry changed one of 13 cases drawn at random, none of them an interstitial, by over 0.01 eV. That was Ni in TiN, by 0.06, which can leave its site in several directions. A metal's expansion is an estimate, corrected by the finer mesh's stress and a guessed stiffness, and can differ by 0.05 Å from its relaxed structure's.", "segregation_energy_on_the_site_nearest_the_fault's_middle_eV": {"r2SCAN": 0.016, "PBEsol": 0.021, "RPBE": 0.018}, "agreement": "The methods agree on the sign. They span 0.005, or 27% of their mean size.", "lowest_site_near_the_fault": {"height_ang": -3.59, "segregation_energy_eV": {"r2SCAN": 0.001, "PBEsol": 0.002, "RPBE": 0.0}}, "sites": [{"height_ang": -1.22, "segregation_energy_eV": {"r2SCAN": 0.016, "PBEsol": 0.021, "RPBE": 0.018}, "r2SCAN": {"without_the_guest": {"neighbours_ang": "2 Ag at 2.839, 9 Ag at 2.904, 1 Ag at 3.479, 1 Ag at 3.527", "bader_charge_e": 0.0}, "neighbours_ang": "2 Ag at 2.818, 9 Ag at 2.888, 1 Ag at 3.470, 1 Ag at 3.516", "move_off_the_site_ang": 0.0, "bader_charge_e": 0.81, "moment_muB": 4.39, "segregation_on_the_coarser_mesh_eV": 0.005}}, {"height_ang": -3.59, "segregation_energy_eV": {"r2SCAN": 0.001, "PBEsol": 0.002, "RPBE": 0.0}, "r2SCAN": {"without_the_guest": {"neighbours_ang": "12 Ag at 2.903", "bader_charge_e": 0.0}, "neighbours_ang": "11 Ag at 2.888, 1 Ag at 2.891", "move_off_the_site_ang": 0.01, "bader_charge_e": 0.81, "moment_muB": 4.38, "segregation_on_the_coarser_mesh_eV": -0.004}}, {"height_ang": -5.96, "segregation_energy_eV": {"r2SCAN": 0.003}, "r2SCAN": {"without_the_guest": {"neighbours_ang": "12 Ag at 2.903", "bader_charge_e": 0.0}, "neighbours_ang": "12 Ag at 2.888", "move_off_the_site_ang": 0.0, "bader_charge_e": 0.81, "moment_muB": 4.38, "segregation_on_the_coarser_mesh_eV": 0.005}}, {"height_ang": -8.33, "segregation_energy_eV": {"r2SCAN": 0.002}, "r2SCAN": {"without_the_guest": {"neighbours_ang": "12 Ag at 2.903", "bader_charge_e": 0.0}, "neighbours_ang": "12 Ag at 2.888", "move_off_the_site_ang": 0.0, "bader_charge_e": 0.81, "moment_muB": 4.38, "segregation_on_the_coarser_mesh_eV": 0.003}}, {"height_ang": -10.7, "role": "the reference", "stands_at_eV": 0.0, "r2SCAN": {"without_the_guest": {"neighbours_ang": "12 Ag at 2.903", "bader_charge_e": 0.0}, "neighbours_ang": "12 Ag at 2.888", "move_off_the_site_ang": 0.0, "bader_charge_e": 0.81, "moment_muB": 4.38}}], "change_in_the_fault's_energy_for_each_percent_of_those_sites_mJ_per_m2": {"about": "It's an estimate for dilute guests spread at random, with no segregation. One part sums the energies on the 6 atomic planes of Ag nearest the fault, and is uncertain by about 0.7, from the reference alone. The other is from the fault's own stress, as each per cent changes the lattice by −0.021%, taken as alike along all axes.", "r2SCAN": 0.7, "its_parts": {"from_the_sites": 0.9, "from_the_lattice": -0.2}}, "relaxation_volume_at_the_reference_from_the_cell's_pressure_r2SCAN_ang3": -1.1, "clean_fault_r2SCAN": {"energy_mJ_per_m2": 103, "expansion_along_the_normal_ang": 0.07, "volume_for_each_site_ang3": 17.36}, "perfect_crystal_r2SCAN": {"space_group": "Fm-3m (225)", "unstrained_cell_to_which_the_indices_refer": {"a_ang": 4.105, "b_ang": 4.105, "c_ang": 4.105, "alpha": 90.0, "beta": 90.0, "gamma": 90.0}, "bulk_modulus_at_fixed_shape_and_sites_GPa": 103}, "structures_r2SCAN": {"about": "The atoms are those nearest the guest, in Å from it, with z along the fault's normal.", "cell_ang": [[8.708, -5.028, 0.0], [0.0, 10.055, 0.0], [0.755, 0.436, 21.407]], "at_a_height_of_-1.22_ang": ["Mn 0.000 0.000 0.000", "Ag 0.751 -1.235 2.420", "Ag -0.694 1.268 2.420", "Ag 1.441 2.501 -0.003", "Ag 2.887 -0.003 -0.003", "Ag 1.443 -2.500 -0.004", "Ag -1.444 2.500 -0.004", "Ag -1.443 -2.502 -0.004", "Ag -2.888 0.001 -0.004", "Ag -1.445 -0.834 -2.360", "Ag 1.443 -0.834 -2.362", "Ag -0.001 1.667 -2.362", "Ag -2.144 -1.238 2.432", "Ag 2.199 1.270 2.432", "Ag 2.901 1.675 -2.373", "Ag -0.001 -3.352 -2.375", "Ag -2.903 1.675 -2.375", "Ag -0.696 -3.754 2.435", "Ag -3.599 1.274 2.435", "Ag 3.657 -1.242 2.437", "Ag 0.753 3.788 2.437", "Ag -0.696 -0.402 4.805", "Ag 2.205 -3.755 2.434", "Ag -2.149 3.787 2.434", "Ag 4.353 2.513 -0.002", "Ag -0.001 5.027 -0.003", "Ag 4.353 -2.515 -0.003", "Ag 1.450 0.837 -4.743", "Ag -4.355 -0.839 -2.374", "Ag -2.904 -3.352 -2.374"], "at_the_reference": ["Mn 0.000 0.000 0.000", "Ag 1.444 2.500 0.000", "Ag 2.887 0.000 0.000", "Ag -1.444 -2.500 0.000", "Ag 1.444 -2.500 0.000", "Ag -2.887 0.000 0.000", "Ag -1.444 2.500 0.000", "Ag 1.444 0.834 2.359", "Ag -1.444 -0.834 -2.359", "Ag 0.000 -1.668 2.359", "Ag 1.444 -0.834 -2.359", "Ag -1.444 0.834 2.359", "Ag 0.000 1.668 -2.359", "Ag 2.902 1.676 -2.371", "Ag -2.902 -1.676 2.371", "Ag 0.000 -3.351 -2.371", "Ag 2.902 -1.675 2.371", "Ag -2.902 1.675 -2.371", "Ag 0.000 3.351 2.371", "Ag 2.903 3.351 2.369", "Ag -4.354 -0.838 -2.369", "Ag 4.354 0.838 2.369", "Ag -2.903 -3.351 -2.369", "Ag 1.451 -4.190 2.369", "Ag 2.903 -3.351 -2.369", "Ag -2.903 3.351 2.369", "Ag -1.451 4.190 -2.369", "Ag 1.450 0.837 -4.740", "Ag -1.450 -0.837 4.740", "Ag 4.354 2.514 0.000"]}, "run_times": ["r²SCAN relaxation of the perfect crystal, in the DFT code (1 atoms): 11 s on 8 vCPUs (AMD EPYC).", "r²SCAN single points of the perfect crystal, in the DFT code (9 atoms): 43 s on 8 vCPUs (AMD EPYC).", "r²SCAN relaxations and single points along a slip, in the DFT code, 2 runs (9 atoms): 97 to 761 s each on 16 vCPUs (AMD EPYC).", "a search of a guest's sites and forms on the learned potential PET-MAD (108 atoms): 25 s on 16 vCPUs (Intel Xeon).", "r²SCAN runs of the wide cell without a guest, in the DFT code, 2 runs (108 atoms): 94 to 490 s each on 16 vCPUs (AMD EPYC, AMD EPYC 9755).", "r²SCAN relaxation and single point of a guest at one site, in the DFT code, 5 runs (108 atoms): 1,206 to 2,359 s each on 16 vCPUs (AMD EPYC, AMD EPYC 9755, Intel Xeon, Intel Xeon Platinum 8488C).", "PBEsol search for the perfect crystal's volume, in the DFT code (1 atoms): 5 s on 8 vCPUs (AMD EPYC).", "PBEsol single points on r²SCAN's structures, in the DFT code, 3 runs (108 atoms): 290 to 764 s each on 16 vCPUs (AMD EPYC, Intel Xeon 6975P-C).", "RPBE search for the perfect crystal's volume, in the DFT code (1 atoms): 6 s on 8 vCPUs (AMD EPYC).", "RPBE single points on r²SCAN's structures, in the DFT code, 3 runs (108 atoms): 466 to 4,312 s each on 16 vCPUs (AMD EPYC, Intel Xeon)."]}